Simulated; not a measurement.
{"property": "how strain changes a point defect's energies", "host": "cuprite Cu2O", "formula": "Cu2O", "defect": "Na on a site of Cu paired with Zn on a site of Cu", "symbol": "Na_Cu–Zn_Cu", "method": "Plane-wave PAW DFT, in a supercell of 120 sites with one k-point away from Γ, Gaussian smearing of 0.01 eV and no symmetry, at 0 K and without vibrations, dispersion or spin–orbit coupling. Each charge starts from its own lowest site, structure and spin, which a search of many sites, rebonded shapes and random moves had found in r²SCAN and HSE06, without strain and with an older build. HSE06 relaxed the atoms to 0.005 eV/Å without strain, and to 0.01 at each strain of the series. DD-r²SCAN, r²SCAN and HSEsol each moved the atoms again, without strain. Each method has its own lattice and elastic constants, and its cutoff's middle is 510 eV in HSE06, 570 eV in DD-r²SCAN, 570 eV in r²SCAN and 570 eV in HSEsol. DD-r²SCAN is a dielectric-dependent global hybrid on r²SCAN, whose 12.1% of exact exchange is the inverse of r²SCAN's optical permittivity. Each relaxed cell was searched for lower electronic states, with an open shell's net spin held. A strained one starts from the unstrained structure and magnetic order, so another form may come lower under strain. Dipoles come from the stress less the perfect supercell's, averaged over the defect's own symmetry. Charged formation energies have Kumagai and Oba's correction, with r²SCAN's static permittivity and its slope in the strain. Their dipoles take the band edge's own slope, in place of the program's estimated offset.", "known_error": "Against measurements, and as a share of their mean size, HSE06 missed the volumes of 12 dopants in Si, Ge, GaAs and diamond by 20% on average, the pressure shifts of 16 levels in Si, Ge, GaAs and InP by 19%, and the traceless dipoles of 6 defects in Si and diamond by 26%, with every clear sign right. Most of those levels' shifts are largely the band's own. No other host was checked, and so no oxide or nitride.", "definitions": "Strain and stress are positive in tension. The conventional cell's a lies along x and its b in the plane of x and y, and tensors are listed as xx, yy, zz, yz, xz and xy. The elastic dipole is minus the formation energy's slope in the strain, with the atoms' chemical potentials fixed. The relaxation volume is that energy's slope in the pressure, where 1 Å³ is 6.24 meV/GPa. It's the crystal's change of volume at a fixed number of sites. An atom's listed neighbours are only its nearest, and may leave out bonds that are over about a tenth longer. A charged defect's values depend on where its electrons go, and have the Fermi level tied to the valence band's top unless they name the conduction band. Where a strain splits either edge, dipoles and slopes take its mean, while the series takes the highest valence state and the lowest conduction one. Under biaxial strain the crystal is a film on the named plane with a free face, and under uniaxial stress a bar along the named direction with free sides, both by linear elasticity. Planes or directions that are alike in HSE06 are listed apart where another method tells them apart. They may be alike only by chance. Otherwise that method's state has less symmetry, or a slight distortion was averaged away in HSE06, and then which of them is singled out is arbitrary. Slopes are for the printed orientation under each equivalent plane or direction. The series takes at each sign the one that lowers the energy most, as if the defect could turn. Each charge is oriented and turned by itself, so the difference of two charges' printed slopes needn't be a level's. The values hold only for the printed form and its copies under the host's symmetry. Any form on an unlike site or along an unlike bond wasn't strained, though it can lie close in energy and have slopes of the other sign.", "notes": ["All the methods share a supercell and k-point that needn't have the host's symmetry. Where an unpaired electron has nearly equal orbitals to choose from, that can pick one or turn the dipole.", "DD-r²SCAN has no value for the charge 0, since an atom moved 0.42 Å from HSE06's structure.", "r²SCAN has no value for the charge 0, since an atom moved 0.53 Å from HSE06's structure.", "At a volume change of -1.5% in HSE06, the charge 0 may have changed its form, as an atom moved 0.31 Å."], "host_crystal": {"space_group": "Pn-3m", "a_b_c_Å": {"HSE06": [4.282, 4.282, 4.282], "DD-r²SCAN": [4.249, 4.249, 4.249], "r²SCAN": [4.247, 4.247, 4.247], "HSEsol": [4.227, 4.227, 4.227]}, "volume_per_atom_Å3": {"HSE06": 13.08, "DD-r²SCAN": 12.78, "r²SCAN": 12.77, "HSEsol": 12.59}, "bulk_modulus_GPa": {"HSE06": 114, "DD-r²SCAN": 126, "r²SCAN": 128, "HSEsol": 129}, "elastic_constants_in_HSE06_GPa": {"C11": 127, "C12": 108, "C44": 13}, "band_gap_eV": {"HSE06": 1.97, "DD-r²SCAN": 1.83, "r²SCAN": 0.79, "HSEsol": 2.05}, "gap_under_pressure_meV_per_GPa": {"HSE06": 23.9, "DD-r²SCAN": 20.7, "r²SCAN": 18.2, "HSEsol": 23.0}, "dipole_to_add_per_unit_charge_for_the_conduction_band_in_HSE06_eV": [2.7, 2.7, 2.7, 0.0, 0.0, 0.0]}, "states": [{"charge": 1, "net_spin_μB": 0, "structure_in_HSE06": {"point_group_within_0.1_Å": "m", "in_words": "One Na has 2 O at 2.13 to 2.16 Å and 4 Cu at 3.02 to 3.08 Å, and lies on a site of Cu, which in the perfect crystal has 2 neighbours at a mean 1.85 Å. One Zn has 2 O at 1.81 to 1.84 Å, and lies 0.32 Å from a site of Cu, which in the perfect crystal has 2 neighbours at a mean 1.85 Å. The host's other largest moves are O by 0.31 Å.", "nearest_atoms_Å": ["Na 0.08 1.19 1.19", "Zn -0.08 -1.19 -1.19", "O -1.06 -0.11 -0.10", "O 1.20 -2.12 -2.13", "O 1.39 2.37 2.38", "Cu -2.05 1.12 3.32", "Cu -2.06 3.32 1.12", "Cu 0.12 -1.05 3.30", "Cu 0.13 3.30 -1.05"]}, "Bader_charges_and_volumes_in_HSE06": "Na +0.85 e and 8.7 Å³; Zn +1.11 e and 12.5 Å³; the perfect host's Cu +0.58 e and 14.2 Å³; the perfect host's O -1.16 e and 10.9 Å³", "elastic_dipole_eV": {"HSE06": [7.4, 7.5, 7.5, 1.3, 0.5, 0.5], "DD-r²SCAN": [7.8, 7.8, 7.8, 1.2, 0.3, 0.3], "r²SCAN": [7.7, 7.4, 7.4, 1.0, 0.4, 0.4], "HSEsol": [8.1, 8.2, 8.2, 1.2, 0.3, 0.3]}, "relaxation_volume_Å3": {"HSE06": 10.5, "DD-r²SCAN": 9.9, "r²SCAN": 9.4, "HSEsol": 10.2}, "relaxation_volume_with_the_Fermi_level_at_the_conduction_band_Å3": {"HSE06": 14.4, "DD-r²SCAN": 13.2, "r²SCAN": 12.3, "HSEsol": 13.9}, "slopes_of_the_formation_energy": {"meV_per_%_of_biaxial_strain": {"(0 0 1), (0 1 0)": {"HSE06": -22, "DD-r²SCAN": -20, "r²SCAN": -22, "HSEsol": -20}, "(1 0 0)": {"HSE06": -25, "DD-r²SCAN": -19, "r²SCAN": -13, "HSEsol": -22}}, "meV_per_%_of_strain_under_uniaxial_stress": {"[1 1 0], [1 0 1]": {"HSE06": -14, "DD-r²SCAN": -10, "r²SCAN": -10, "HSEsol": -11}, "[1 0 -1], [1 -1 0]": {"HSE06": -1, "DD-r²SCAN": -1, "r²SCAN": 1, "HSEsol": -2}, "[0 1 1]": {"HSE06": -26, "DD-r²SCAN": -22, "r²SCAN": -19, "HSEsol": -24}, "[0 1 -1]": {"HSE06": 10, "DD-r²SCAN": 11, "r²SCAN": 13, "HSEsol": 10}}}}, {"charge": 0, "net_spin_μB": 1, "structure_in_HSE06": {"point_group_within_0.04_Å": "1", "in_words": "One Na has 2 O at 2.15 Å and 4 Cu at 2.96 to 3.08 Å, and lies 0.28 Å from a site of Cu, which in the perfect crystal has 2 neighbours at a mean 1.85 Å. One Zn has 2 O at 1.98 Å, 1 Cu at 2.50 Å and 3 Cu at 2.72 to 2.75 Å, and lies 0.61 Å from a site of Cu, which in the perfect crystal has 2 neighbours at a mean 1.85 Å. The largest moments, in μB, are 0.22 on Cu, 0.19 on Zn and 0.10 on Cu.", "nearest_atoms_Å": ["Na 1.20 -0.03 -1.18", "Zn -1.20 0.03 1.18", "O -1.65 -1.08 -0.40", "O 0.44 1.01 1.71", "O 2.61 -1.27 -0.15", "O 0.17 1.23 -2.58", "Cu -2.95 -0.01 2.95", "Cu -0.62 2.10 2.85", "Cu -2.95 2.08 0.85", "Cu -2.79 -2.15 0.66", "Cu 1.48 2.20 0.76", "Cu -0.72 -2.28 -1.45", "Cu -0.86 2.23 -1.46", "Cu 1.51 -2.29 0.89"]}, "Bader_charges_and_volumes_in_HSE06": "Na +0.86 e and 8.9 Å³; Zn +0.77 e and 13.9 Å³", "elastic_dipole_eV": {"HSE06": [6.7, 6.5, 6.5, -0.3, 0.5, -0.6], "HSEsol": [5.3, 5.4, 5.0, -0.1, 0.4, -0.5]}, "relaxation_volume_Å3": {"HSE06": 9.3, "HSEsol": 6.5}, "slopes_of_the_formation_energy": {"meV_per_%_of_biaxial_strain": {"(0 0 1)": {"HSE06": -22, "HSEsol": -19}, "(0 1 0)": {"HSE06": -22, "HSEsol": -9}, "(1 0 0)": {"HSE06": -16, "HSEsol": -12}}, "meV_per_%_of_strain_under_uniaxial_stress": {"[1 1 0], [1 0 -1]": {"HSE06": 0, "HSEsol": 1}, "[1 0 1]": {"HSE06": -14, "HSEsol": -8}, "[1 -1 0]": {"HSE06": -15, "HSEsol": -12}, "[0 1 1]": {"HSE06": -1, "HSEsol": -3}, "[0 1 -1]": {"HSE06": -10, "HSEsol": -5}}}}, {"charge": -1, "net_spin_μB": 0, "structure_in_HSE06": {"point_group_within_0.1_Å": "1", "in_words": "One Zn has 2 O at 2.09 Å, 1 Cu at 2.48 Å and 3 Cu at 2.65 to 2.70 Å, and lies 0.70 Å from a site of Cu, which in the perfect crystal has 2 neighbours at a mean 1.85 Å. One Na has 2 O at 2.18 Å, 4 Cu at 2.88 to 2.97 Å and 1 Zn at 3.03 Å, and lies 0.69 Å from a site of Cu, which in the perfect crystal has 2 neighbours at a mean 1.85 Å.", "nearest_atoms_Å": ["Zn -1.05 0.03 1.09", "Na 1.05 -0.03 -1.09", "O 0.66 -1.13 1.40", "O -1.47 1.04 -0.69", "O 2.67 1.23 -0.38", "O 0.35 -1.25 -2.76", "Cu -2.85 0.00 2.80", "Cu -2.63 2.07 0.45", "Cu -0.48 -2.14 2.56", "Cu -0.72 2.10 2.79", "Cu -0.59 2.25 -1.75", "Cu 1.69 -2.35 0.52", "Cu -0.73 -2.31 -1.72", "Cu 1.61 2.27 0.70"]}, "Bader_charges_and_volumes_in_HSE06": "Zn +0.49 e and 15.3 Å³; Na +0.85 e and 8.6 Å³", "elastic_dipole_eV": {"HSE06": [5.4, 5.7, 5.7, 0.8, 0.1, 0.4], "DD-r²SCAN": [2.9, 3.3, 3.3, 0.7, -0.2, 0.2], "r²SCAN": [2.1, 2.5, 2.4, 0.5, -0.2, 0.2], "HSEsol": [4.1, 4.5, 4.5, 0.8, -0.1, 0.2]}, "relaxation_volume_Å3": {"HSE06": 7.9, "DD-r²SCAN": 4.0, "r²SCAN": 2.9, "HSEsol": 5.4}, "relaxation_volume_with_the_Fermi_level_at_the_conduction_band_Å3": {"HSE06": 4.1, "DD-r²SCAN": 0.7, "r²SCAN": 0.0, "HSEsol": 1.8}, "slopes_of_the_formation_energy": {"meV_per_%_of_biaxial_strain": {"(0 0 1)": {"HSE06": -13, "DD-r²SCAN": -4, "r²SCAN": -4, "HSEsol": -7}, "(0 1 0)": {"HSE06": -14, "DD-r²SCAN": -3, "r²SCAN": -2, "HSEsol": -8}, "(1 0 0)": {"HSE06": -23, "DD-r²SCAN": -16, "r²SCAN": -11, "HSEsol": -19}}, "meV_per_%_of_strain_under_uniaxial_stress": {"[1 1 0]": {"HSE06": -9, "DD-r²SCAN": -3, "r²SCAN": -3, "HSEsol": -5}, "[1 0 1]": {"HSE06": -6, "DD-r²SCAN": 2, "r²SCAN": 2, "HSEsol": -1}, "[1 0 -1]": {"HSE06": -3, "DD-r²SCAN": -4, "r²SCAN": -3, "HSEsol": -4}, "[1 -1 0]": {"HSE06": 0, "DD-r²SCAN": 1, "r²SCAN": 2, "HSEsol": 1}, "[0 1 1]": {"HSE06": -19, "DD-r²SCAN": -14, "r²SCAN": -10, "HSEsol": -17}, "[0 1 -1]": {"HSE06": 3, "DD-r²SCAN": 5, "r²SCAN": 5, "HSEsol": 5}}}}], "levels": [{"transition": "(+1/0)", "notes": ["These charges' lowest forms are different centres, on unlike sites, along unlike axes or with their parts exchanged. So this level and its shifts hold only if the defect can move from one to the other."], "above_the_valence_band_eV": {"HSE06": 1.45, "HSEsol": 1.43}, "growth_of_its_distance_from_the_valence_band_meV_per_GPa": {"HSE06": -8, "HSEsol": -23}, "growth_of_its_distance_from_the_conduction_band_meV_per_GPa": {"HSE06": 32, "HSEsol": 46}}, {"transition": "(0/-1)", "above_the_valence_band_eV": {"HSE06": 1.83, "HSEsol": 1.82}, "growth_of_its_distance_from_the_valence_band_meV_per_GPa": {"HSE06": -9, "HSEsol": -7}, "growth_of_its_distance_from_the_conduction_band_meV_per_GPa": {"HSE06": 33, "HSEsol": 30}}], "agreement_of_the_methods": "Each of the defect's volumes and slopes has 2 to 4 methods. Of the 25 that aren't close to zero, they agree on every sign, and their range is a median 31% of the largest size. They agree on the order of the charges' volumes.", "series_in_HSE06": {"hydrostatic_pressure": {"volume_change_%": [-1.5, 0.0, 1.5], "pressure_GPa": [1.77, 0.0, -1.64], "band_gap_eV": [2.007, 1.966, 1.925], "charge_+1": {"change_in_formation_energy_meV": [112, 0, -112], "the_same_at_the_conduction_band_meV": [153, 0, -152], "mean_distance_from_Na_to_its_2_nearest_O_Å": [2.124, 2.145, 2.166], "mean_distance_from_Zn_to_its_2_nearest_O_Å": [1.822, 1.829, 1.835]}, "charge_0": {"change_in_formation_energy_meV": [84, 0, -106], "mean_distance_from_Na_to_its_2_nearest_O_Å": [2.144, 2.147, 2.163], "mean_distance_from_Zn_to_its_2_nearest_O_Å": [1.976, 1.979, 1.989]}, "charge_-1": {"change_in_formation_energy_meV": [72, 0, -98], "mean_distance_from_Zn_to_its_2_nearest_O_Å": [2.074, 2.09, 2.111], "mean_distance_from_Na_to_its_2_nearest_O_Å": [2.165, 2.178, 2.187]}, "(+1/0)_between_different_centres_above_the_valence_band_eV": [1.42, 1.448, 1.453], "(0/-1)_above_the_valence_band_eV": [1.82, 1.833, 1.841]}, "biaxial_strain_on_(0 0 1)_unless_another_is_named": {"strain_%": [-2.0, -1.0, 0.0, 1.0, 2.0], "stress_GPa": [-1.04, -0.52, 0.0, 0.51, 1.02], "volume_change_per_unit_strain": 0.3, "band_gap_eV": [1.921, 1.945, 1.966, 1.904, 1.847], "rise_of_the_valence_top_beyond_its_mean_slope_meV": [54, 27, 0, 51, 96], "charge_+1": {"plane": ["(0 0 1)", "(0 0 1)", null, "(1 0 0)", "(1 0 0)"], "change_in_formation_energy_meV": [92, 48, 0, 26, 42], "the_same_at_the_conduction_band_meV": [48, 27, 0, -36, -76], "mean_distance_from_Na_to_its_2_nearest_O_Å": [2.138, 2.141, 2.145, 2.15, 2.155], "mean_distance_from_Zn_to_its_2_nearest_O_Å": [1.825, 1.827, 1.829, 1.829, 1.83]}, "charge_0": {"plane": ["(1 0 0)", "(1 0 0)", null, "(0 0 1)", "(0 0 1)"], "change_in_formation_energy_meV": [22, 13, 0, -28, -66], "mean_distance_from_Na_to_its_2_nearest_O_Å": [2.14, 2.143, 2.147, 2.151, 2.155], "mean_distance_from_Zn_to_its_2_nearest_O_Å": [1.976, 1.977, 1.979, 1.981, 1.985]}, "charge_-1": {"plane": ["(0 0 1)", "(0 0 1)", null, "(1 0 0)", "(1 0 0)"], "change_in_formation_energy_meV": [-41, -18, 0, -81, -169], "mean_distance_from_Zn_to_its_2_nearest_O_Å": [2.081, 2.086, 2.09, 2.092, 2.093], "mean_distance_from_Na_to_its_2_nearest_O_Å": [2.171, 2.175, 2.178, 2.181, 2.183]}, "(+1/0)_between_different_centres_above_the_valence_band_eV": [1.377, 1.413, 1.448, 1.394, 1.339], "(0/-1)_above_the_valence_band_eV": [1.769, 1.802, 1.833, 1.779, 1.731]}, "uniaxial_stress_along_[1 1 0]_unless_another_is_named": {"strain_%": [-1.0, 0.0, 1.0], "stress_GPa": [-0.35, 0.0, 0.35], "volume_change_per_unit_strain": 0.1, "band_gap_eV": [1.945, 1.966, 1.945], "rise_of_the_valence_top_beyond_its_mean_slope_meV": [23, 0, 17], "charge_+1": {"direction": ["[0 1 -1]", null, "[0 1 1]"], "change_in_formation_energy_meV": [13, 0, -8], "the_same_at_the_conduction_band_meV": [-8, 0, -29], "mean_distance_from_Na_to_its_2_nearest_O_Å": [2.144, 2.145, 2.148], "mean_distance_from_Zn_to_its_2_nearest_O_Å": [1.829, 1.829, 1.83]}, "charge_0": {"direction": ["[1 1 0]", null, "[1 -1 0]"], "change_in_formation_energy_meV": [0, 0, -18], "mean_distance_from_Na_to_its_2_nearest_O_Å": [2.147, 2.147, 2.15], "mean_distance_from_Zn_to_its_2_nearest_O_Å": [1.977, 1.979, 1.979]}, "charge_-1": {"direction": ["[0 1 -1]", null, "[0 1 1]"], "change_in_formation_energy_meV": [-26, 0, -40], "mean_distance_from_Zn_to_its_2_nearest_O_Å": [2.087, 2.09, 2.086], "mean_distance_from_Na_to_its_2_nearest_O_Å": [2.178, 2.178, 2.181]}, "(+1/0)_between_different_centres_above_the_valence_band_eV": [1.435, 1.448, 1.438], "(0/-1)_above_the_valence_band_eV": [1.807, 1.833, 1.811]}}, "run_times": ["HSE06 relaxation and search for lower states of the perfect supercell, in the DFT code (120 atoms): 37 s on one H200.", "HSE06 relaxation and search for lower states, in the DFT code, 3 runs (120 atoms): 39 to 50 s each on one H100.", "HSE06 relaxations and searches for lower states under strain of the perfect supercell, in the DFT code, 5 runs (120 atoms): 63 to 123 s each on one H200.", "HSE06 relaxations and searches for lower states under strain of the perfect supercell, in the DFT code (120 atoms): 4,237 s on 16 vCPUs (Intel Xeon).", "HSE06 relaxations and searches for lower states under strain, in the DFT code, 3 runs (120 atoms): 229 to 297 s each on one H100.", "HSE06 relaxations and searches for lower states under strain of the perfect supercell, in the DFT code (120 atoms): 69 s on one H100.", "DD-r²SCAN relaxation and search for lower states of the perfect supercell, in the DFT code (120 atoms): 50 s on one H100.", "DD-r²SCAN relaxation and search for lower states, in the DFT code, 3 runs (120 atoms): 51 to 57 s each on one H100.", "r²SCAN relaxation and search for lower states of the perfect supercell, in the DFT code (120 atoms): 319 s on 8 vCPUs (AMD EPYC).", "r²SCAN relaxation and search for lower states, in the DFT code, 3 runs (120 atoms): 371 to 723 s each on 8 vCPUs (AMD EPYC 9755).", "HSEsol relaxation and search for lower states of the perfect supercell, in the DFT code (120 atoms): 57 s on one H200.", "HSEsol relaxation and search for lower states, in the DFT code, 3 runs (120 atoms): 54 to 56 s each on one H100."]}